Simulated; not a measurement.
{"series": "Adsorption of light diatomic gases on fluorinated monoclinic HfO₂(-111), with 18.3 F per nm²", "what_changes": "the molecule", "about": "These values are gathered from the members' own records, and the series may have further members that aren't given here. A pair of members is compared in the methods that have both. The methods disagree on it if two put it in opposite orders, each by more than any stated margin, and it's otherwise too close to tell if one is within that margin. Signs are counted likewise. A percentage is null where the mean size is within the margin. Agreement between methods doesn't show that they're right.", "quantities": [{"quantity": "adsorption energy, in eV", "methods_and_checks": ["Plane-wave PAW DFT, with one adsorbate in a periodic slab's cell. A learned potential proposed the poses, r²SCAN+rVV10 relaxed the best, and the other functionals took its lowest structure, which they relaxed again on metals and left as it was elsewhere, so another form may be lower in them. Each value is for the lowest structure found in which the adsorbate stays whole, counted from the clean slab and the free adsorbate, and is negative for binding. A member that reacted in every start, or in effect in its lowest structure, is missing. Reactions weren't searched for and no barrier was calculated, so a member with no remark on a lower product may be only metastable too. Members can also differ in their cell, as each one's coverage shows, and unlike surfaces in their slab's thickness and in how fully they're ended."], "members": [{"member": "H2", "note": "0.8 per nm²; no bond to the surface; counted from a metastable form of the clean slab; its class is unchecked against measurements", "r²SCAN+rVV10": -0.1, "rev-vdW-DF2": -0.07, "RPBE-D3": -0.08, "HSE06-D3": -0.11, "ωB97M-V": -0.12}, {"member": "N2", "note": "0.8 per nm²; N partly bonded to the surface's Hf at 2.93 Å; counted from a metastable form of the clean slab; its class is unchecked against measurements", "r²SCAN+rVV10": -0.22, "rev-vdW-DF2": -0.13, "RPBE-D3": -0.05, "HSE06-D3": -0.21, "ωB97M-V": -0.23}, {"member": "CO", "note": "0.8 per nm²; C bonded to the surface's Hf at 2.65 Å; counted from a metastable form of the clean slab; its class is unchecked against measurements", "r²SCAN+rVV10": -0.4, "rev-vdW-DF2": -0.28, "RPBE-D3": -0.08, "HSE06-D3": -0.37, "ωB97M-V": -0.37}, {"member": "NO", "note": "0.8 per nm²; N bonded to the surface's Hf at 2.67 Å; counted from a metastable form of the clean slab; its class is unchecked against measurements", "r²SCAN+rVV10": -0.45, "rev-vdW-DF2": -0.34, "RPBE-D3": -0.15, "HSE06-D3": -0.33, "ωB97M-V": -0.39}, {"member": "O2", "note": "0.8 per nm²; no bond to the surface; counted from a metastable form of the clean slab; its class is unchecked against measurements", "r²SCAN+rVV10": -0.18, "rev-vdW-DF2": -0.1, "RPBE-D3": -0.05, "HSE06-D3": -0.11, "ωB97M-V": -0.17}], "agreement": {"margin": 0.05, "all methods": {"on_each_member's_sign": {"agree": 3, "disagree": 0, "too_close_to_tell": 2}, "on_each_pair's_order": {"agree": 3, "disagree": 0, "too_close_to_tell": 7}}, "rev-vdW-DF2 against r²SCAN+rVV10": {"on_each_member's_sign": {"agree": 5, "disagree": 0}, "on_each_pair's_order": {"agree": 7, "disagree": 0, "too_close_to_tell": 3}, "mean_difference": 0.086, "mean_absolute_difference_as_percent_of_the_mean_size": 31.9, "mean_absolute_difference_in_changes_between_members_as_percent_of_their_mean_size": 22.8}, "RPBE-D3 against r²SCAN+rVV10": {"on_each_member's_sign": {"agree": 3, "disagree": 0, "too_close_to_tell": 2}, "on_each_pair's_order": {"agree": 3, "disagree": 0, "too_close_to_tell": 7}, "mean_difference": 0.188, "mean_absolute_difference_as_percent_of_the_mean_size": 69.6, "mean_absolute_difference_in_changes_between_members_as_percent_of_their_mean_size": 83.7}, "HSE06-D3 against r²SCAN+rVV10": {"on_each_member's_sign": {"agree": 5, "disagree": 0}, "on_each_pair's_order": {"agree": 7, "disagree": 0, "too_close_to_tell": 3}, "mean_difference": 0.044, "mean_absolute_difference_as_percent_of_the_mean_size": 17.8, "mean_absolute_difference_in_changes_between_members_as_percent_of_their_mean_size": 34.8}, "ωB97M-V against r²SCAN+rVV10": {"on_each_member's_sign": {"agree": 5, "disagree": 0}, "on_each_pair's_order": {"agree": 7, "disagree": 0, "too_close_to_tell": 3}, "mean_difference": 0.014, "mean_absolute_difference_as_percent_of_the_mean_size": 9.6, "mean_absolute_difference_in_changes_between_members_as_percent_of_their_mean_size": 21.7}}}]}